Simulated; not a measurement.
{"property": "binding of a point defect to a dislocation", "host": "Ru", "host_structure": "hcp", "dislocation": "basal ⟨a⟩ edge dislocation", "burgers_vector": "1/3⟨11-20⟩, 2.69 Å long", "line": "⟨1-100⟩", "glide_plane": "(0001)", "defect": "Zr in place of Ru", "series": ["Substitutes for Ru, and its vacancy, at the basal ⟨a⟩ edge dislocation in Ru, by defect", "Zr in place of Ru at the dislocations of Ru, by dislocation", "Substitutional Zr at the basal ⟨a⟩ edge dislocation in hcp elements, by host"], "definition": "The defect's energy in the perfect crystal less that at its best place found at the core, each over the same cell without it, so that a positive value means attraction. The defect is defined by the atoms added and removed, and may take any shape.", "cell": "A periodic cell of 744 atoms, 9.3 Å long along the line, has two straight dislocations of opposite sign. Each lies 23 Å from the nearest other, and the cell was strained to cancel its mean normal stresses across the line, which leaves shear stresses of up to 1.7 GPa. Like dislocations repeat every 42 Å on a glide plane, which makes a split or spread core narrower than a lone one. One dislocation takes the defect.", "method": "Plane-wave PAW DFT in our DFT code, at 0 K, with no vibrations or spin–orbit coupling. Every run has a cutoff of 330 eV (the middle of its fade, and below the program's default for many elements), with our DFT code's larger frozen core for Ru, and Gaussian smearing of 0.25 eV. PBEsol relaxed the structures, at its own lattice. The values in r²SCAN and RPBE are single points on those, scaled to each one's own volume. Each supercell's energy follows our DFT code's search for lower electronic states, magnetic ones included. The reference is a perfect supercell of 256 atoms with the same length along the line. Forces are under 0.02 eV/Å, with the atoms over 11 Å across the line from the defect held, on a 1×1×2 k-mesh that is shifted by a quarter step. Half-shifted meshes of 2×3×7 and 3×3×7 in the two cells, run from the same moments with no new search, change PBEsol's binding by +0.01 eV, which is added to each method's value. They also decide between places within 0.08 eV.", "search": "At the core the learned potential PET-MAD made 47 relaxations, from unlike sites and from random leaps. DFT relaxed 6 structures: the lowest of those and some sites picked for their strain or bonding. The perfect crystal was searched likewise, with 1 in DFT.", "known_errors": "This kind of calculation narrowly missed its check against measurements. r²SCAN gave 9 of 13 bindings within a factor of 1.5 (median error 18%), while H in Al, N in Fe, O in Ta and Ag in Al were 36 to 70% too weak. Differences between like cases had 13 of 16 signs right, but a median error of 53%, where 50% was allowed. That covers only the hosts Al, Fe, Ni, Cu, Ag, Ta and W. In a test with embedded-atom potentials, this cell bound a vacancy 35% more strongly in Mg and 9% more strongly in Zr than a cell over twice as wide. In 5 DFT repeats, a line at least half as long again changed the binding by 0.015 eV (3%) on average. In 11 random cases, a search twice as wide and from another seed changed none by over 0.03 eV (3%). On nine bindings in Al, Cu, Mo and W, eight of them in smaller cells, r²SCAN in VASP differed by 0.012 eV (2%) on average, and by at most 0.035 eV (9%). On 27 in Al, Nb and Ta it differed by 0.029 eV (4%) on average, and most for Fe, whose moments differed too: by 0.12 eV (14%) in Ta, and by 0.23 eV in Nb, where our DFT code found no binding. In 58 tests of r²SCAN, PBEsol and RPBE on small cells, these settings gave forces within 0.5% of those at 600 eV with the default cores.", "binding_energy_eV": {"PBEsol": 2.12, "r²SCAN": 2.2, "RPBE": 1.99}, "agreement": "All find attraction. They span 0.21 eV, or 10% of their mean size.", "by_place": {"about": "PBEsol's binding at each unlike place that it relaxed, on the relaxations' mesh, plus the finer meshes' change of the best place's binding. So the other rows can be 0.1 eV off.", "columns": ["x from the core's middle (Å)", "y", "the clean site's volume (% over the crystal's)", "nearest atoms", "binding (eV)"], "rows": [[0.3, 1.8, 8.9, "10 Ru at 2.56–3.07 Å", 2.12], [-1.1, 1.8, 11.2, "11 Ru at 2.57–3.18 Å", 1.96], [3.1, 1.8, 12.0, "13 Ru at 2.62–3.19 Å", 1.56], [-3.5, -0.2, -2.5, "11 Ru at 2.54–2.83 Å", 0.17], [8.3, -10.9, -0.2, "12 Ru at 2.69–2.74 Å", 0.0, "between the dislocations"], [-2.3, -2.5, -5.0, "12 Ru at 2.58–2.83 Å", -0.56]]}, "structures_in_PBEsol": {"about": "Of the main states. Atoms are given in Å from the guest, with z along the line, and at the core y normal to (0001). The crystal's nearest neighbours are 2.66 Å apart. A Löwdin charge depends on its basis, and suits only a comparison of the two places.", "clean_core": {"atoms_unlike_the_crystal's_by_common_neighbour_analysis_in_4.66_ang_of_line": {"fcc": 4, "other": 10}}, "at_the_core": {"ang_from_the_core's_middle": 1.8, "side": "away from the extra half-plane (stretched)", "clean_site's_Voronoi_volume_percent_over_the_crystal's": 8.9, "nearest_atoms": "10 Ru at 2.56–3.07 Å", "ang_off_its_site": 0.2, "host_atoms_that_moved_over_0.3_bonds": 0, "Lowdin_charge_e": 0.15, "moment_added_to_the_cell_muB": 0.0, "atoms": ["Zr 0.00 0.00 0.00", "Ru 0.01 2.03 1.57", "Ru -0.04 -2.34 -1.12", "Ru -1.56 2.07 -0.86", "Ru 1.59 2.08 -0.85", "Ru 1.19 -2.32 1.29", "Ru -1.25 -2.33 1.30", "Ru 1.88 -0.04 2.29", "Ru -1.88 -0.07 2.32", "Ru -1.89 -0.07 -2.42", "Ru 1.88 -0.04 -2.43", "Ru -3.22 0.04 -0.09", "Ru 3.25 0.04 -0.09", "Ru 2.42 -2.22 -1.01", "Ru -2.49 -2.25 -1.00", "Ru 0.01 1.96 -3.10", "Ru -2.94 2.10 1.47", "Ru 2.96 2.12 1.46"]}, "in_the_perfect_crystal": {"nearest_atoms": "12 Ru at 2.69–2.75 Å", "ang_off_its_site": 0.0, "host_atoms_that_moved_over_0.3_bonds": 0, "Lowdin_charge_e": 0.03, "moment_added_to_the_cell_muB": 0.0, "atoms": ["Zr 0.00 0.00 0.00", "Ru 0.00 2.18 1.58", "Ru 0.00 -2.18 1.59", "Ru -1.38 -2.18 -0.80", "Ru 1.38 -2.18 -0.79", "Ru -1.38 2.18 -0.79", "Ru 1.38 2.18 -0.80", "Ru -1.37 0.00 -2.38", "Ru -1.38 0.00 2.37", "Ru 1.37 0.00 -2.38", "Ru 1.38 0.00 2.37", "Ru -2.75 0.00 0.01", "Ru 2.75 0.00 0.01", "Ru 2.69 2.12 1.55", "Ru 0.00 -2.12 -3.10", "Ru 2.69 -2.12 1.55", "Ru -2.69 -2.12 1.55", "Ru 0.00 2.12 -3.10", "Ru -2.69 2.12 1.55"]}}, "run_times": ["PBEsol relaxation of the host alone in the dipole's cell, with a search for lower electronic states, in our DFT code (744 atoms): 293 s on one H200.", "a search of a defect's sites and shapes, with the learned potential PET-MAD, 2 runs (256 to 744 atoms): 101 to 325 s each on 16 vCPUs (AMD EPYC).", "PBEsol relaxation of the defect in the dipole's cell, with a search for lower electronic states, in our DFT code, 6 runs (744 atoms): 203 to 242 s each on one H200.", "PBEsol single point of the host alone in the dipole's cell, on a finer mesh, in our DFT code (744 atoms): 172 s on one H200.", "PBEsol single point of the defect in the dipole's cell, on a finer mesh, in our DFT code (744 atoms): 185 s on one H200.", "r²SCAN single point of the defect in the dipole's cell, with a search for lower electronic states, in our DFT code (744 atoms): 347 s on one H200.", "r²SCAN single point of the host alone in the dipole's cell, with a search for lower electronic states, in our DFT code (744 atoms): 313 s on one H200.", "RPBE single point of the defect in the dipole's cell, with a search for lower electronic states, in our DFT code (744 atoms): 190 s on one H200.", "RPBE single point of the host alone in the dipole's cell, with a search for lower electronic states, in our DFT code (744 atoms): 185 s on one H200.", "PBEsol relaxation of the host alone in the perfect supercell, with a search for lower electronic states, in our DFT code (256 atoms): 671 s on 16 vCPUs (AMD EPYC).", "PBEsol relaxation of the defect in the perfect supercell, with a search for lower electronic states, in our DFT code (256 atoms): 922 s on 16 vCPUs (AMD EPYC).", "PBEsol single point of the host alone in the perfect supercell, on a finer mesh, in our DFT code (256 atoms): 28 s on one H200.", "PBEsol single point of the defect in the perfect supercell, on a finer mesh, in our DFT code (256 atoms): 31 s on one H200.", "r²SCAN single point of the defect in the perfect supercell, with a search for lower electronic states, in our DFT code (256 atoms): 1,296 s on 16 vCPUs (AMD EPYC).", "r²SCAN single point of the host alone in the perfect supercell, with a search for lower electronic states, in our DFT code (256 atoms): 1,040 s on 16 vCPUs (AMD EPYC).", "RPBE single point of the defect in the perfect supercell, with a search for lower electronic states, in our DFT code (256 atoms): 1,095 s on 16 vCPUs (Intel Xeon).", "RPBE single point of the host alone in the perfect supercell, with a search for lower electronic states, in our DFT code (256 atoms): 582 s on 16 vCPUs (AMD EPYC)."]}